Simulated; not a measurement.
{"material": "P6₃mc BeO(10-10) on P4/nmm LaCuOSe(100)", "family": "junctions of semiconductors and insulators", "design": {"substrate": "LaCuOSe", "film": "BeO", "fit": 1}, "method": "One abrupt interface between two stoichiometric slabs in vacuum, at 0 K, with the film strained to the substrate. Indices are on the axes of each space group's standard setting. Each crystal was relaxed beforehand in r²SCAN+rVV10 in VASP. The learned potential PET-MAD ranked its faces and endings, and with D3 chose the arrangement, and but for magnetic metals and some other magnets set the film's thinning and inner displacements and each slab's far face, which DFT holds as they are. r²SCAN+rVV10 in our DFT code (PAW, 480 eV, dipole correction) relaxed up to 6 Å on each side of the interface, and the same atoms of each slab alone, for up to three pairs of endings. The values are those of the pair with the highest work of separation less the cost of its two cuts, which is the potential's less what the bare slabs gain in DFT. Band edges are those of the unstrained bulk crystals in HSE06, plus any spin–orbit shift from r²SCAN in VASP, lined up by the atoms' potentials in each slab's middle, and followed to the interface along any field there.", "check_against_measurements": {"summary": "The valence offsets were compared with published measurements on 103 pairs, whatever face was measured, and the conduction offsets on 40, many of them derived from measured gaps. They were 0.91 and 0.93 eV off (root mean square). Half of the valence offsets were within 0.38 eV, but 19 missed by over 1 eV, and the worst by 3.9 eV. Sorted afterwards, those with a face that is said to be made neutral by a partly filled plane, or with a warning of a field, did no better than predicting no change, and those with a gap of over 6 eV were about 1.2 eV off. The work and the dipole are unchecked. About a fifth of the library was added after this comparison: most of its magnets, ordered alloys and semimetals, every crystal of over 24 atoms, and those with Pr, Nd or a noble gas.", "properties": {"valence offset": {"bar": "missed, with a mean error in a change of 0.92 eV, against a bar of 0.35 and 1.76 for predicting no change", "least_change_taken_as_resolved": "0.95 eV"}, "conduction offset": {"bar": "missed, with a mean error in a change of 0.70 eV, against a bar of 0.35 and 1.42 for predicting no change", "least_change_taken_as_resolved": "0.95 eV"}}}, "warnings": ["Nothing tests how far the two crystals would react in time, or whether this interface could be grown. Other faces, endings or oxygen contents can give very different values."], "substrate": {"formula": "LaCuOSe", "space_group": "P4/nmm", "lattice_lengths_A": [4.043, 4.043, 8.748], "face": "(100)", "cells_in_the_ending": 1, "outer_planes_before_relaxing": "LaCuOSe, LaCuOSe at 2.0 Å", "on_the_relaxed_bare_face": "each element's outermost atom lies at a depth of 0.0 Å for Se, 0.0 Å for O, 0.2 Å for La and 0.7 Å for Cu", "hse06_gap_eV": 2.62, "r2scan_rvv10_gap_without_spin_orbit_coupling_eV": 1.82, "spin_orbit_coupling_included": true, "bare_ionisation_energy_eV": 4.31, "bare_electron_affinity_eV": 1.69}, "film": {"formula": "BeO", "space_group": "P6_3mc", "lattice_lengths_A": [2.689, 2.689, 4.366], "face": "(10-10)", "cells_in_the_ending": 1, "outer_planes_before_relaxing": "BeO, BeO at 0.8 Å, BeO at 2.3 Å", "on_the_relaxed_bare_face": "each element's outermost atom lies at a depth of 0.0 Å for O and 0.2 Å for Be", "note": "The lattice lengths are the unstrained crystal's, and the bare levels the strained film's.", "hse06_gap_eV": 9.59, "r2scan_rvv10_gap_without_spin_orbit_coupling_eV": 8.51, "spin_orbit_coupling_included": false, "bare_ionisation_energy_eV": 8.5, "bare_electron_affinity_eV": -1.1}, "fit": "6 cells of BeO(10-10) on 2 of LaCuOSe(100), with [1-210] along [010], in 70.7 Å² and 240 atoms; the film is strained by +0.2% and +0.2% in the plane and −0.1% along its normal", "values": {"valence_offset_eV": -3.2, "conduction_offset_eV": 3.77, "work_of_separation_J_per_m2": 1.11, "shortest_distance_across_A": 1.67, "interface_dipole_eV": 0.98, "alignment": "straddling (type I), with the lower conduction edge in LaCuOSe and the higher valence edge in LaCuOSe"}, "standard_errors": {}, "definitions": {"valence_offset_eV": "The film's valence edge less the substrate's.", "conduction_offset_eV": "The film's conduction edge less the substrate's.", "work_of_separation_J_per_m2": "The energy to part the interface into two relaxed slabs, with the film still strained.", "shortest_distance_across_A": "The shortest distance between an atom of the substrate and one of the film.", "interface_dipole_eV": "How far joining raises the film's levels against the substrate's, from where a common vacuum level puts them."}, "search": ["the learned potential PET-MAD, with D3's dispersion, relaxed 32 placings, and has a work of separation of 1.25 J/m² for this one", "LaCuOSe ends, before relaxing and in one cell of its face, in LaCuOSe, LaCuOSe at 2.0 Å", "BeO ends, before relaxing and in one cell of its face, in BeO, BeO at 0.8 Å, BeO at 2.3 Å"], "other_endings": [], "bonding": "shortest distance across 1.67 Å (Be–O, the film's atom first); contacts within 1.17 times their covalent radii and 0.7 Å of both atoms' shortest: Be–O 2.8 per nm² at 1.67 Å, Be–Se 1.4 per nm² at 2.42 Å, O–La 5.7 per nm² at 2.46–2.82 Å, Be–La 2.8 per nm² at 2.87–3.05 Å", "structure": {"cell_A": [[8.085, 0.0, 0.0], [0.0, 8.748, 0.0], [0.0, 0.0, 46.08]], "symbols": "La Cu O Se La Cu O Se La Cu O Se La Cu O Se La Cu O Se La Cu O Se La Cu O Se La Cu O Se La Cu O Se La Cu O Se La Cu O Se La Cu O Se La Cu O Se La Cu O Se La Cu O Se La Cu O Se La Cu O Se La Cu O Se Be O Be O Be O Be O Be O Be O Be O Be O Be O Be O Be O Be O Be O Be O Be O Be O Be O Be O Be O Be O Be O Be O Be O Be O Be O Be O Be O Be O Be O Be O Be O Be O Be O Be O Be O Be O Be O Be O Be O Be O Be O Be O Be O Be O Be O Be O Be O Be O Be O Be O Be O Be O Be O Be O Be O Be O Be O Be O Be O Be O Be O Be O Be O Be O Be O Be O Be O Be O Be O Be O Be O Be O Be O Be O Be O Be O Be O Be O Be O Be O Be O Be O Be O Be O", "substrate_atoms": 72, "positions_from_the_learned_potential_A": [[2.02, 2.94, 6.85], [0.01, 8.45, 7.2], [0.0, 3.96, 6.67], [2.03, 7.38, 6.61], [0.0, 5.52, 8.54], [2.03, 8.58, 8.8], [2.02, 4.32, 8.64], [0.01, 1.45, 8.85], [2.02, 3.16, 10.77], [0.0, 8.65, 10.79], [0.0, 4.39, 10.69], [2.02, 7.19, 10.77], [0.0, 5.61, 12.75], [2.02, 0.0, 12.75], [2.02, 4.37, 12.75], [0.0, 1.47, 12.75], [2.02, 3.14, 14.77], [0.0, 0.0, 14.77], [0.0, 4.37, 14.77], [2.02, 7.28, 14.77], [0.0, 5.61, 16.79], [2.02, 0.0, 16.79], [2.02, 4.37, 16.79], [0.0, 1.47, 16.79], [2.02, 3.24, 18.83], [8.08, 8.51, 18.59], [8.08, 4.44, 18.97], [2.02, 7.08, 18.71], [0.04, 5.18, 21.39], [2.02, 8.71, 20.42], [2.02, 4.07, 21.09], [8.08, 1.49, 20.47], [2.02, 2.21, 22.82], [8.07, 8.39, 21.92], [0.11, 3.51, 23.15], [2.02, 7.45, 22.58], [6.07, 2.94, 6.85], [4.05, 8.45, 7.2], [4.04, 3.96, 6.67], [6.07, 7.38, 6.61], [4.04, 5.52, 8.54], [6.07, 8.58, 8.8], [6.06, 4.32, 8.64], [4.05, 1.45, 8.85], [6.06, 3.16, 10.77], [4.05, 8.65, 10.79], [4.04, 4.39, 10.69], [6.07, 7.19, 10.77], [4.04, 5.61, 12.75], [6.06, 0.0, 12.75], [6.06, 4.37, 12.75], [4.04, 1.47, 12.75], [6.06, 3.14, 14.77], [4.04, 0.0, 14.77], [4.04, 4.37, 14.77], [6.06, 7.28, 14.77], [4.04, 5.61, 16.79], [6.06, 0.0, 16.79], [6.06, 4.37, 16.79], [4.04, 1.47, 16.79], [6.06, 3.26, 18.84], [4.06, 8.5, 18.59], [4.04, 4.44, 18.97], [6.07, 7.08, 18.76], [4.0, 5.18, 21.38], [6.06, 0.04, 20.42], [6.06, 4.12, 21.16], [4.04, 1.49, 20.47], [6.06, 2.36, 22.75], [4.05, 8.39, 21.93], [3.93, 3.52, 23.14], [6.06, 7.51, 22.66], [7.42, 1.85, 39.25], [7.42, 3.34, 39.47], [6.08, 3.89, 38.84], [6.08, 5.55, 38.78], [6.08, 1.73, 37.15], [6.08, 3.36, 37.18], [7.43, 3.89, 36.43], [7.43, 5.55, 36.43], [7.43, 1.72, 34.88], [7.43, 3.36, 34.87], [6.08, 3.9, 34.1], [6.08, 5.55, 34.1], [6.08, 1.72, 32.55], [6.08, 3.36, 32.55], [7.43, 3.9, 31.77], [7.43, 5.55, 31.78], [7.43, 1.72, 30.22], [7.43, 3.36, 30.22], [6.08, 3.9, 29.45], [6.08, 5.55, 29.45], [6.08, 1.72, 27.91], [6.08, 3.36, 27.9], [4.7, 3.92, 27.18], [4.73, 5.55, 27.14], [7.44, 1.71, 25.59], [7.41, 3.35, 25.61], [6.08, 4.09, 25.3], [6.08, 5.51, 24.89], [7.42, 6.23, 39.25], [7.42, 7.71, 39.47], [6.08, 8.26, 38.84], [6.08, 1.17, 38.78], [6.08, 6.1, 37.15], [6.08, 7.73, 37.18], [7.43, 8.26, 36.43], [7.43, 1.17, 36.43], [7.43, 6.09, 34.88], [7.43, 7.74, 34.87], [6.08, 8.28, 34.1], [6.08, 1.18, 34.1], [6.08, 6.09, 32.55], [6.08, 7.74, 32.55], [7.43, 8.28, 31.77], [7.43, 1.18, 31.78], [7.43, 6.09, 30.22], [7.43, 7.74, 30.22], [6.08, 8.28, 29.45], [6.08, 1.18, 29.45], [6.08, 6.08, 27.9], [6.08, 7.74, 27.89], [4.74, 8.28, 27.17], [4.72, 1.17, 27.14], [7.44, 6.08, 25.52], [7.43, 7.76, 25.55], [6.08, 8.33, 24.88], [6.08, 1.18, 24.84], [2.03, 1.85, 39.25], [2.03, 3.34, 39.47], [0.69, 3.89, 38.84], [0.69, 5.55, 38.78], [0.69, 1.73, 37.15], [0.69, 3.36, 37.18], [2.04, 3.89, 36.43], [2.04, 5.55, 36.43], [2.04, 1.72, 34.88], [2.04, 3.36, 34.87], [0.69, 3.9, 34.1], [0.69, 5.55, 34.1], [0.69, 1.72, 32.55], [0.69, 3.36, 32.55], [2.04, 3.9, 31.77], [2.04, 5.55, 31.78], [2.04, 1.72, 30.22], [2.04, 3.36, 30.22], [0.69, 3.9, 29.45], [0.69, 5.55, 29.45], [0.69, 1.72, 27.92], [0.71, 3.36, 27.88], [7.46, 3.92, 27.18], [7.43, 5.55, 27.14], [2.04, 1.72, 25.6], [2.03, 3.34, 25.35], [0.54, 4.02, 24.69], [0.67, 5.56, 24.82], [2.03, 6.23, 39.25], [2.03, 7.71, 39.47], [0.69, 8.26, 38.84], [0.69, 1.17, 38.78], [0.69, 6.1, 37.15], [0.69, 7.73, 37.18], [2.04, 8.26, 36.43], [2.04, 1.17, 36.43], [2.04, 6.09, 34.88], [2.04, 7.74, 34.87], [0.69, 8.28, 34.1], [0.69, 1.18, 34.1], [0.69, 6.09, 32.55], [0.69, 7.74, 32.55], [2.04, 8.28, 31.77], [2.04, 1.18, 31.78], [2.04, 6.09, 30.22], [2.04, 7.74, 30.22], [0.69, 8.28, 29.45], [0.69, 1.18, 29.45], [0.69, 6.07, 27.89], [0.69, 7.74, 27.9], [7.42, 8.28, 27.16], [7.43, 1.17, 27.14], [2.03, 6.03, 25.49], [2.03, 7.74, 25.61], [0.7, 8.36, 25.05], [0.7, 1.14, 24.82], [4.73, 1.85, 39.25], [4.73, 3.34, 39.47], [3.38, 3.89, 38.84], [3.38, 5.55, 38.78], [3.38, 1.73, 37.15], [3.38, 3.36, 37.18], [4.73, 3.89, 36.43], [4.73, 5.55, 36.43], [4.73, 1.72, 34.88], [4.73, 3.36, 34.87], [3.38, 3.9, 34.1], [3.38, 5.55, 34.1], [3.38, 1.72, 32.55], [3.38, 3.36, 32.55], [4.73, 3.9, 31.77], [4.73, 5.55, 31.78], [4.73, 1.72, 30.22], [4.73, 3.36, 30.22], [3.38, 3.9, 29.45], [3.38, 5.55, 29.45], [3.38, 1.72, 27.92], [3.36, 3.36, 27.88], [2.03, 3.92, 27.07], [2.03, 5.53, 27.11], [4.71, 1.71, 25.59], [4.75, 3.35, 25.61], [3.52, 4.02, 24.69], [3.4, 5.57, 24.82], [4.73, 6.23, 39.25], [4.73, 7.71, 39.47], [3.38, 8.26, 38.84], [3.38, 1.17, 38.78], [3.38, 6.1, 37.15], [3.38, 7.73, 37.18], [4.73, 8.26, 36.43], [4.73, 1.17, 36.43], [4.73, 6.09, 34.88], [4.73, 7.74, 34.87], [3.38, 8.28, 34.1], [3.38, 1.18, 34.1], [3.38, 6.09, 32.55], [3.38, 7.74, 32.55], [4.73, 8.28, 31.77], [4.73, 1.18, 31.78], [4.73, 6.09, 30.22], [4.73, 7.74, 30.22], [3.38, 8.28, 29.45], [3.38, 1.18, 29.45], [3.38, 6.07, 27.89], [3.39, 7.73, 27.9], [2.04, 8.27, 27.19], [2.04, 1.18, 27.14], [4.71, 6.08, 25.52], [4.73, 7.76, 25.56], [3.37, 8.36, 25.05], [3.37, 1.14, 24.82]], "relaxed_positions_A": [[2.02, 2.94, 6.85], [0.01, 8.45, 7.2], [0.0, 3.96, 6.67], [2.03, 7.38, 6.61], [0.0, 5.52, 8.54], [2.03, 8.58, 8.8], [2.02, 4.32, 8.64], [0.01, 1.45, 8.85], [2.02, 3.16, 10.77], [0.0, 8.65, 10.79], [0.0, 4.39, 10.69], [2.02, 7.19, 10.77], [0.0, 5.61, 12.75], [2.02, 0.0, 12.75], [2.02, 4.37, 12.75], [0.0, 1.47, 12.75], [2.02, 3.14, 14.77], [0.0, 0.0, 14.77], [0.0, 4.37, 14.77], [2.02, 7.28, 14.77], [0.0, 5.61, 16.79], [2.02, 0.0, 16.79], [2.02, 4.37, 16.79], [0.0, 1.47, 16.79], [2.02, 3.17, 18.8], [8.08, 8.56, 18.67], [8.08, 4.4, 18.96], [2.02, 7.12, 18.7], [0.04, 5.21, 21.27], [2.02, 8.66, 20.47], [2.02, 4.06, 21.06], [8.07, 1.5, 20.55], [2.02, 2.27, 22.81], [8.07, 8.36, 21.96], [0.12, 3.58, 23.18], [2.02, 7.43, 22.64], [6.07, 2.94, 6.85], [4.05, 8.45, 7.2], [4.04, 3.96, 6.67], [6.07, 7.38, 6.61], [4.04, 5.52, 8.54], [6.07, 8.58, 8.8], [6.06, 4.32, 8.64], [4.05, 1.45, 8.85], [6.06, 3.16, 10.77], [4.05, 8.65, 10.79], [4.04, 4.39, 10.69], [6.07, 7.19, 10.77], [4.04, 5.61, 12.75], [6.06, 0.0, 12.75], [6.06, 4.37, 12.75], [4.04, 1.47, 12.75], [6.06, 3.14, 14.77], [4.04, 0.0, 14.77], [4.04, 4.37, 14.77], [6.06, 7.28, 14.77], [4.04, 5.61, 16.79], [6.06, 0.0, 16.79], [6.06, 4.37, 16.79], [4.04, 1.47, 16.79], [6.06, 3.2, 18.81], [4.05, 8.56, 18.66], [4.05, 4.4, 18.96], [6.06, 7.12, 18.73], [4.0, 5.21, 21.27], [6.06, -0.04, 20.49], [6.07, 4.12, 21.14], [4.06, 1.49, 20.55], [6.07, 2.46, 22.78], [4.06, 8.36, 21.96], [3.93, 3.58, 23.18], [6.07, 7.43, 22.69], [7.42, 1.87, 39.32], [7.42, 3.36, 39.54], [6.07, 3.9, 38.91], [6.07, 5.57, 38.85], [6.07, 1.75, 37.22], [6.07, 3.38, 37.25], [7.42, 3.91, 36.5], [7.42, 5.57, 36.5], [7.42, 1.74, 34.95], [7.42, 3.38, 34.94], [6.07, 3.92, 34.17], [6.07, 5.57, 34.17], [6.07, 1.74, 32.62], [6.07, 3.38, 32.62], [7.42, 3.92, 31.84], [7.42, 5.57, 31.85], [7.42, 1.74, 30.29], [7.42, 3.38, 30.29], [6.07, 3.92, 29.52], [6.07, 5.57, 29.52], [6.07, 1.73, 27.96], [6.07, 3.39, 27.97], [4.69, 3.94, 27.24], [4.72, 5.57, 27.22], [7.44, 1.72, 25.63], [7.4, 3.37, 25.66], [6.07, 4.1, 25.36], [6.07, 5.54, 24.99], [7.42, 6.25, 39.32], [7.42, 7.73, 39.54], [6.07, 8.28, 38.91], [6.07, 1.19, 38.85], [6.07, 6.12, 37.22], [6.07, 7.75, 37.25], [7.42, 8.28, 36.5], [7.42, 1.19, 36.5], [7.42, 6.11, 34.95], [7.42, 7.76, 34.94], [6.07, 8.3, 34.17], [6.07, 1.2, 34.17], [6.07, 6.11, 32.62], [6.07, 7.76, 32.62], [7.42, 8.3, 31.84], [7.42, 1.2, 31.85], [7.42, 6.11, 30.29], [7.42, 7.76, 30.29], [6.07, 8.3, 29.52], [6.07, 1.2, 29.52], [6.07, 6.1, 27.96], [6.07, 7.76, 27.96], [4.73, 8.29, 27.22], [4.72, 1.19, 27.2], [7.44, 6.11, 25.58], [7.42, 7.78, 25.62], [6.07, 8.35, 24.94], [6.07, 1.19, 24.89], [2.03, 1.87, 39.32], [2.03, 3.36, 39.54], [0.68, 3.9, 38.91], [0.68, 5.57, 38.85], [0.68, 1.75, 37.22], [0.68, 3.38, 37.25], [2.03, 3.91, 36.5], [2.03, 5.57, 36.5], [2.03, 1.74, 34.95], [2.03, 3.38, 34.94], [0.68, 3.92, 34.17], [0.68, 5.57, 34.17], [0.68, 1.74, 32.62], [0.68, 3.38, 32.62], [2.03, 3.92, 31.84], [2.03, 5.57, 31.85], [2.03, 1.74, 30.29], [2.03, 3.38, 30.29], [0.68, 3.92, 29.52], [0.68, 5.57, 29.52], [0.69, 1.73, 27.97], [0.7, 3.38, 27.95], [7.46, 3.94, 27.24], [7.43, 5.57, 27.22], [2.03, 1.74, 25.63], [2.03, 3.37, 25.41], [0.53, 4.06, 24.73], [0.66, 5.59, 24.91], [2.03, 6.25, 39.32], [2.03, 7.73, 39.54], [0.68, 8.28, 38.91], [0.68, 1.19, 38.85], [0.68, 6.12, 37.22], [0.68, 7.75, 37.25], [2.03, 8.28, 36.5], [2.03, 1.19, 36.5], [2.03, 6.11, 34.95], [2.03, 7.76, 34.94], [0.68, 8.3, 34.17], [0.68, 1.2, 34.17], [0.68, 6.11, 32.62], [0.68, 7.76, 32.62], [2.03, 8.3, 31.84], [2.03, 1.2, 31.85], [2.03, 6.11, 30.29], [2.03, 7.76, 30.29], [0.68, 8.3, 29.52], [0.68, 1.2, 29.52], [0.69, 6.09, 27.95], [0.68, 7.76, 27.97], [7.42, 8.29, 27.21], [7.43, 1.19, 27.2], [2.03, 6.06, 25.55], [2.03, 7.77, 25.68], [0.7, 8.37, 25.07], [0.69, 1.16, 24.86], [4.72, 1.87, 39.32], [4.72, 3.36, 39.54], [3.38, 3.9, 38.91], [3.38, 5.57, 38.85], [3.38, 1.75, 37.22], [3.38, 3.38, 37.25], [4.73, 3.91, 36.5], [4.73, 5.57, 36.5], [4.73, 1.74, 34.95], [4.73, 3.38, 34.94], [3.38, 3.92, 34.17], [3.38, 5.57, 34.17], [3.38, 1.74, 32.62], [3.38, 3.38, 32.62], [4.73, 3.92, 31.84], [4.73, 5.57, 31.85], [4.73, 1.74, 30.29], [4.73, 3.38, 30.29], [3.38, 3.92, 29.52], [3.38, 5.57, 29.52], [3.38, 1.73, 27.97], [3.36, 3.38, 27.95], [2.03, 3.94, 27.11], [2.03, 5.56, 27.19], [4.71, 1.72, 25.63], [4.74, 3.37, 25.66], [3.52, 4.06, 24.72], [3.4, 5.59, 24.91], [4.72, 6.25, 39.32], [4.72, 7.73, 39.54], [3.38, 8.28, 38.91], [3.38, 1.19, 38.85], [3.38, 6.12, 37.22], [3.38, 7.75, 37.25], [4.73, 8.28, 36.5], [4.73, 1.19, 36.5], [4.73, 6.11, 34.95], [4.73, 7.76, 34.94], [3.38, 8.3, 34.17], [3.38, 1.2, 34.17], [3.38, 6.11, 32.62], [3.38, 7.76, 32.62], [4.73, 8.3, 31.84], [4.73, 1.2, 31.85], [4.73, 6.11, 30.29], [4.73, 7.76, 30.29], [3.38, 8.3, 29.52], [3.38, 1.2, 29.52], [3.37, 6.09, 27.95], [3.38, 7.76, 27.97], [2.03, 8.29, 27.24], [2.03, 1.21, 27.19], [4.71, 6.11, 25.58], [4.72, 7.78, 25.62], [3.36, 8.37, 25.07], [3.37, 1.16, 24.86]], "largest_force_eV_per_A": 0.035}, "run_times": ["structure search with the learned potential PET-MAD and D3 (240 atoms): 550 s on 16 vCPUs (AMD EPYC).", "r²SCAN+rVV10 potentials and edges of a bulk crystal in our DFT code, 2 runs (4 to 8 atoms): 3 to 5 s each on 16 vCPUs (AMD EPYC).", "HSE06 band edges of a bulk crystal in our DFT code, 2 runs (4 to 8 atoms): 4 to 14 s each on 16 vCPUs (AMD EPYC, Intel Xeon).", "r²SCAN+rVV10 relaxation of a slab in our DFT code, 3 runs (72 to 240 atoms): 48 to 874 s each on 16 vCPUs (AMD EPYC, Intel Xeon).", "r²SCAN+rVV10 single point of a slab in our DFT code, 3 runs (72 to 240 atoms): 93 to 564 s each on 16 vCPUs (AMD EPYC)."]}